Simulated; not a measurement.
{"material": "P6₃/mmc Er(10-11) on I-42d AgGaSe₂(101)", "family": "metals on semiconductors and insulators", "design": {"substrate": "AgGaSe2", "film": "Er", "fit": 1}, "method": "One abrupt interface between two stoichiometric slabs in vacuum, at 0 K, with the film strained to the substrate. Indices are on the axes of each space group's standard setting. Each crystal was relaxed beforehand in r²SCAN+rVV10 in VASP. The learned potential PET-MAD ranked its faces and endings, and with D3 chose the arrangement, and but for magnetic metals and some other magnets set the film's thinning and inner displacements and each slab's far face, which DFT holds as they are. r²SCAN+rVV10 in our DFT code (PAW, 480 eV, dipole correction) relaxed up to 6 Å on each side of the interface, and the same atoms of each slab alone, for up to three pairs of endings. The values are those of the pair with the highest work of separation less the cost of its two cuts, which is the potential's less what the bare slabs gain in DFT. Band edges are those of the unstrained bulk crystals in HSE06, plus any spin–orbit shift from r²SCAN in VASP, lined up by the atoms' potentials in each slab's middle, and followed to the interface along any field there.", "check_against_measurements": {"summary": "The barriers were compared with published measurements on 249 pairs, whatever face was measured and with a pair's two barriers related by its measured gap, and were 0.45 eV off for electrons and 0.53 for holes (root mean square), with the largest misses on wide gaps. Their differences between two substrates under one metal beat predicting none, though for electrons only narrowly without the gaps of over 5 eV, but those between two metals on one substrate didn't: they were 0.44 eV off against 0.38, though 70% of those measured at 0.2 eV or more had the right sign. The works were compared with those of 62 pairs, mostly from liquid drops on ceramics or glass and then raised by 28% (the median by which the solid metals' calculated surface energies exceed their liquids' measured surface tensions), and were 0.76 J/m² too high on average, most of all on nitrides, SiC and diamond, and their differences were worse than predicting none (1.04 against 0.54 J/m²). The dipole is unchecked. Where two metals' barriers were calculated to differ by 0.65 eV or more, the measured difference was typically a third of that, so a ranking of metals is the calculation's, and may not hold in real contacts. The 25 electron barriers that were calculated at 0.6 eV or less, with 1.5 eV or more for holes, were 0.5 eV too low on average. About a fifth of the library was added after this comparison: most of its magnets, ordered alloys and semimetals, every crystal of over 24 atoms, and those with Pr, Nd or a noble gas. Eleven electron barriers with those metals, seven of them Cr's, were then 0.77 eV off, or 0.43 without Cr on BN, which was 2.2 eV too low. Three more were stopped unfinished.", "properties": {"electron barrier": {"bar": "missed, with an error in a change of substrate of 0.63 eV, against a bar of 0.40 and 1.31 for predicting no change", "least_change_taken_as_resolved": "0.65 eV"}, "hole barrier": {"bar": "missed, with an error in a change of substrate of 0.80 eV, against a bar of 0.40 and 1.71 for predicting no change", "least_change_taken_as_resolved": "0.8 eV"}}, "failed": {"a barrier's change between two metals on one substrate": "an error of 0.44 eV, against a bar of 0.40 and 0.38 for predicting no change", "work of separation": "an error in a change of 1.04 J/m², against a bar of 0.45 and 0.54 for predicting no change"}}, "known_limit": "Against measurements of liquid metals on crystals with a gap, this method's works of separation did worse than predicting no change. They are those of ideal, clean faces, and can be many times the measured ones, above all on diamond, SiC and nitrides. Where our DFT code holds a lanthanide's 4f shell in the core, it uses pslibrary's PAW files with an added f projector. That projector was set by agreement with VASP, so a repeat in VASP isn't wholly independent. Our DFT code often warns that a k-mesh, which is shifted off Γ, lacks the crystal's symmetry. For 107 bulk crystals with that warning, the HSE06 gaps were within 0.1 eV of VASP's. Its effect on the slabs is untested.", "warnings": ["The 4f electrons of Er are held in the core, as for a trivalent atom, by pslibrary's PAW files with an added f projector that was set by agreement with VASP.", "Nothing tests how far the two crystals would react in time, or whether this interface could be grown. Other faces, endings or oxygen contents can give very different values."], "caution": "Some of these results are doubtful; see the notes after them.", "substrate": {"formula": "AgGaSe2", "space_group": "I-42d", "lattice_lengths_A": [5.982, 5.982, 10.955], "face": "(101)", "cells_in_the_ending": 1, "outer_planes_before_relaxing": "Ag, Se at 0.7 Å, Ag at 1.3 Å, Se at 2.1 Å", "on_the_relaxed_bare_face": "each element's outermost atom lies at a depth of 0.0 Å for Se, 0.5 Å for Ag and 2.2 Å for Ga", "hse06_gap_eV": 1.39, "r2scan_rvv10_gap_without_spin_orbit_coupling_eV": 0.83, "spin_orbit_coupling_included": true, "bare_ionisation_energy_eV": 5.78, "bare_electron_affinity_eV": 4.39}, "film": {"formula": "Er", "space_group": "P6_3/mmc", "lattice_lengths_A": [3.568, 3.568, 5.516], "face": "(10-11)", "cells_in_the_ending": 1, "outer_planes_before_relaxing": "Er, Er at 0.4 Å, Er at 2.7 Å", "note": "The lattice lengths are the unstrained crystal's, and the bare levels the strained film's.", "bare_work_function_eV": 3.32}, "fit": "5 cells of Er(10-11) on 3 of AgGaSe₂(101), with [1-543] along [1-3-1], in 112.0 Å² and 170 atoms; the film is strained by +0.6% and −1.3% in the plane and +0.2% along its normal", "values": {"electron_barrier_eV": 0.03, "hole_barrier_eV": 1.36, "work_of_separation_J_per_m2": 2.43, "shortest_distance_across_A": 2.67, "interface_dipole_eV": -1.1}, "standard_errors": {"work_of_separation_J_per_m2": 0.04, "electron_barrier_eV": 0.2, "hole_barrier_eV": 0.2, "interface_dipole_eV": 0.21, "shortest_distance_across_A": 0.03}, "definitions": {"electron_barrier_eV": "The substrate's conduction edge less the Fermi level.", "hole_barrier_eV": "The Fermi level less the substrate's valence edge.", "work_of_separation_J_per_m2": "The energy to part the interface into two relaxed slabs, with the film still strained.", "shortest_distance_across_A": "The shortest distance between an atom of the substrate and one of the film.", "interface_dipole_eV": "How far joining raises the film's levels against the substrate's, from where a common vacuum level puts them.", "standard_errors": "Rough allowances for tied endings, a field in a slab, charge in r²SCAN's bands or a semimetal's gap on the k-mesh. They aren't statistical, and leave out the method's own error."}, "search": ["the learned potential PET-MAD, with D3's dispersion, relaxed 32 placings of 2 pairs of endings, and has a work of separation of 2.39 J/m² for this one", "AgGaSe₂ ends, before relaxing and in one cell of its face, in Ag, Se at 0.7 Å, Ag at 1.3 Å, Se at 2.1 Å", "Er ends, before relaxing and in one cell of its face, in Er, Er at 0.4 Å, Er at 2.7 Å", "the potential has no spin, and was given Y in place of Er"], "other_endings": ["in the same DFT with AgGaSe₂ ending in Se, Ga at 0.5 Å, Se at 1.2 Å, Ga at 1.8 Å, which ranks 0.09 J/m² behind: electron barrier −0.05 eV, hole barrier 1.43 eV, dipole −1.23 eV and work of separation 2.34 J/m², with a bare ionisation energy of 5.99 eV for AgGaSe₂ and Er–Ga nearest across (its joined cell's furthest atom, of Ga, moved 1.94 Å; less sure, for charge in r²SCAN's own bands, a negative barrier, a rearranged joined cell and the start of a reaction or of mixing)", "another pair of endings ties with the first, in this ranking or in the potential's alone, so its values could have come first"], "bonding": "shortest distance across 2.67 Å (Er–Se, the film's atom first); contacts within 1.17 times their covalent radii and 0.7 Å of both atoms' shortest: Er–Se 13.4 per nm² at 2.67–3.48 Å, Er–Ag 17.9 per nm² at 2.79–3.18 Å, Er–Ga 0.9 per nm² at 3.36 Å", "structure": {"cell_A": [[8.972, 6.241, 0.0], [-8.972, 6.241, 0.0], [0.0, 0.0, 51.2]], "symbols": "Se Ga Se Ga Se Ag Se Ag Se Ga Se Ga Se Ag Se Ag Se Ga Se Ga Se Ag Se Ag Se Ga Se Ga Se Ag Se Ag Se Ga Se Ga Se Ag Se Ag Se Ga Se Ga Se Ag Se Ag Se Ga Se Ga Se Ag Se Ag Se Ga Se Ga Se Ag Se Ag Se Ga Se Ga Se Ag Se Ag Se Ga Se Ga Se Ag Se Ag Se Ga Se Ga Se Ag Se Ag Se Ga Se Ga Se Ag Se Ag Se Ga Se Ga Se Ag Se Ag Se Ga Se Ga Se Ag Se Ag Se Ga Se Ga Se Ag Se Ag Er Er Er Er Er Er Er Er Er Er Er Er Er Er Er Er Er Er Er Er Er Er Er Er Er Er Er Er Er Er Er Er Er Er Er Er Er Er Er Er Er Er Er Er Er Er Er Er Er Er", "substrate_atoms": 120, "positions_from_the_learned_potential_A": [[1.59, 10.21, 6.58], [-6.33, 5.73, 7.67], [-1.37, 7.84, 7.4], [0.0, 9.62, 8.26], [-4.35, 5.36, 8.88], [3.15, 7.46, 9.56], [1.28, 9.18, 10.28], [-5.98, 4.85, 10.9], [-1.5, 6.86, 11.75], [-0.0, 8.69, 12.25], [-4.3, 4.37, 12.9], [2.99, 6.29, 13.56], [1.5, 8.12, 14.05], [2.99, 10.12, 14.87], [-7.66, 5.8, 15.53], [-0.0, 7.72, 16.18], [-4.49, 3.49, 17.0], [-0.0, 11.56, 17.5], [1.68, 7.23, 18.15], [2.99, 9.15, 18.81], [1.5, 10.98, 19.3], [-0.0, 6.75, 20.12], [-1.68, 8.67, 20.78], [-0.0, 10.59, 21.43], [1.5, 6.35, 22.25], [2.99, 8.18, 22.75], [1.68, 10.1, 23.4], [-5.98, 5.78, 24.06], [-1.5, 7.61, 24.55], [-0.0, 9.62, 25.37], [-4.67, 5.29, 26.03], [3.1, 7.07, 26.69], [1.64, 9.17, 27.39], [-5.97, 4.84, 27.97], [-1.27, 6.75, 28.74], [0.06, 8.74, 29.09], [-4.26, 4.52, 29.69], [-1.28, 5.77, 31.33], [1.12, 8.8, 31.33], [3.92, 8.2, 30.9], [4.58, 3.97, 6.58], [5.63, 5.73, 7.67], [1.62, 1.6, 7.4], [2.99, 3.38, 8.26], [7.62, 5.36, 8.88], [-2.83, 7.46, 9.56], [-4.7, 9.18, 10.28], [5.98, 4.85, 10.9], [-7.48, 6.86, 11.75], [2.99, 2.45, 12.25], [-1.31, 10.61, 12.9], [-2.99, 6.29, 13.56], [-4.49, 8.12, 14.05], [-2.99, 10.12, 14.87], [4.3, 5.8, 15.53], [-5.98, 7.72, 16.18], [-1.5, 9.73, 17.0], [2.99, 5.32, 17.5], [-4.3, 7.23, 18.15], [-2.99, 9.15, 18.81], [4.49, 4.74, 19.3], [-5.98, 6.75, 20.12], [1.31, 2.43, 20.78], [2.99, 4.34, 21.43], [-4.49, 6.35, 22.25], [-2.99, 8.18, 22.75], [4.67, 3.86, 23.4], [5.98, 5.78, 24.06], [1.5, 1.37, 24.55], [2.99, 3.37, 25.37], [7.29, 5.29, 26.03], [-2.93, 7.15, 26.7], [-4.46, 9.15, 27.51], [5.9, 4.86, 27.97], [-7.47, 6.62, 28.63], [2.91, 2.27, 29.18], [-1.43, 10.55, 29.71], [-8.59, 6.37, 31.16], [-5.26, 7.59, 31.38], [-2.41, 8.35, 31.2], [-1.4, 3.97, 6.58], [-0.35, 5.73, 7.67], [4.61, 7.84, 7.4], [-2.99, 3.38, 8.26], [1.63, 5.36, 8.88], [0.16, 1.22, 9.56], [-1.71, 2.93, 10.28], [-0.0, 4.85, 10.9], [4.49, 6.86, 11.75], [-2.99, 2.45, 12.25], [1.68, 4.37, 12.9], [-0.0, 0.05, 13.56], [-1.5, 1.88, 14.05], [-0.0, 3.88, 14.87], [-1.68, 5.8, 15.53], [5.98, 7.72, 16.18], [1.5, 3.49, 17.0], [-2.99, 5.32, 17.5], [-1.31, 0.99, 18.15], [-0.0, 2.91, 18.81], [-1.5, 4.74, 19.3], [5.98, 6.75, 20.12], [4.3, 8.67, 20.78], [-2.99, 4.34, 21.43], [7.48, 6.35, 22.25], [-0.0, 1.94, 22.75], [-1.31, 3.86, 23.4], [-0.0, 5.78, 24.06], [4.49, 7.61, 24.55], [-2.99, 3.37, 25.37], [1.31, 5.29, 26.03], [-0.08, 1.06, 26.61], [-1.55, 3.01, 27.5], [-0.02, 4.79, 27.95], [4.68, 6.76, 28.73], [-2.69, 2.31, 29.61], [1.44, 4.12, 29.85], [2.19, 6.0, 31.69], [5.74, 5.77, 32.73], [-0.62, 2.72, 31.04], [2.08, 6.77, 44.62], [2.08, 3.42, 44.15], [3.88, 5.32, 41.95], [-5.1, 8.2, 41.47], [2.08, 3.83, 39.1], [3.87, 6.71, 38.65], [-5.11, 8.59, 36.24], [2.15, 5.32, 35.85], [3.77, 7.56, 33.71], [4.0, 3.77, 32.81], [5.67, 6.77, 44.62], [-3.3, 9.66, 44.15], [7.47, 5.32, 41.95], [-1.51, 8.2, 41.47], [-3.3, 10.07, 39.1], [7.46, 6.71, 38.65], [-1.57, 8.63, 36.3], [5.74, 5.28, 35.7], [-1.32, 1.21, 33.65], [-0.98, 10.4, 32.73], [0.29, 0.53, 44.62], [0.29, 9.66, 44.15], [-6.89, 5.32, 41.95], [2.08, 8.2, 41.47], [0.28, 10.07, 39.1], [-6.89, 6.71, 38.65], [1.98, 8.6, 36.43], [0.3, 11.5, 35.91], [-7.03, 7.32, 33.63], [-6.11, 4.72, 31.84], [-1.51, 6.77, 44.62], [-1.51, 3.42, 44.15], [0.29, 5.32, 41.95], [0.29, 1.96, 41.47], [-1.51, 3.83, 39.1], [0.28, 6.71, 38.65], [0.33, 2.42, 36.43], [-1.5, 5.23, 35.92], [0.16, 7.35, 33.62], [0.43, 4.13, 33.25], [-5.1, 6.77, 44.62], [3.88, 9.66, 44.15], [-3.3, 5.32, 41.95], [5.67, 8.2, 41.47], [-5.1, 3.83, 39.1], [-3.3, 6.71, 38.65], [-3.26, 2.38, 36.34], [-5.13, 5.13, 35.63], [-3.32, 7.02, 33.58], [-3.03, 3.72, 32.64]], "relaxed_positions_A": [[1.59, 10.21, 6.58], [-6.33, 5.73, 7.67], [-1.37, 7.84, 7.4], [0.0, 9.62, 8.26], [-4.35, 5.36, 8.88], [3.15, 7.46, 9.56], [1.28, 9.18, 10.28], [-5.98, 4.85, 10.9], [-1.5, 6.86, 11.75], [0.0, 8.69, 12.25], [-4.3, 4.37, 12.9], [2.99, 6.29, 13.56], [1.5, 8.12, 14.05], [2.99, 10.12, 14.87], [-7.66, 5.8, 15.53], [0.0, 7.72, 16.18], [-4.49, 3.49, 17.0], [0.0, 11.56, 17.5], [1.68, 7.23, 18.15], [2.99, 9.15, 18.81], [1.5, 10.98, 19.3], [0.0, 6.75, 20.12], [-1.68, 8.67, 20.78], [0.0, 10.59, 21.43], [1.5, 6.35, 22.25], [2.99, 8.18, 22.75], [1.68, 10.1, 23.4], [-5.98, 5.78, 24.06], [-1.5, 7.61, 24.55], [0.0, 9.62, 25.37], [-4.67, 5.29, 26.03], [3.15, 7.03, 26.74], [1.64, 9.15, 27.37], [-6.0, 4.84, 27.97], [-1.26, 6.74, 28.77], [0.08, 8.72, 29.09], [-4.28, 4.64, 29.66], [-1.3, 5.75, 31.44], [1.14, 8.72, 31.31], [3.99, 8.23, 31.04], [4.58, 3.97, 6.58], [5.63, 5.73, 7.67], [1.62, 1.6, 7.4], [2.99, 3.38, 8.26], [7.62, 5.36, 8.88], [-2.83, 7.46, 9.56], [-4.7, 9.18, 10.28], [5.98, 4.85, 10.9], [-7.48, 6.86, 11.75], [2.99, 2.45, 12.25], [-1.31, 10.61, 12.9], [-2.99, 6.29, 13.56], [-4.49, 8.12, 14.05], [-2.99, 10.12, 14.87], [4.3, 5.8, 15.53], [-5.98, 7.72, 16.18], [-1.5, 9.73, 17.0], [2.99, 5.32, 17.5], [-4.3, 7.23, 18.15], [-2.99, 9.15, 18.81], [4.49, 4.74, 19.3], [-5.98, 6.75, 20.12], [1.31, 2.43, 20.78], [2.99, 4.34, 21.43], [-4.49, 6.35, 22.25], [-2.99, 8.18, 22.75], [4.67, 3.86, 23.4], [5.98, 5.78, 24.06], [1.5, 1.37, 24.55], [2.99, 3.37, 25.37], [7.29, 5.29, 26.03], [-2.92, 7.16, 26.73], [-4.48, 9.15, 27.53], [5.9, 4.86, 28.01], [-7.5, 6.6, 28.67], [2.88, 2.26, 29.2], [-1.41, 10.53, 29.69], [-8.54, 6.35, 31.26], [-5.27, 7.61, 31.37], [-2.42, 8.35, 31.21], [-1.4, 3.97, 6.58], [-0.35, 5.73, 7.67], [4.61, 7.84, 7.4], [-2.99, 3.38, 8.26], [1.63, 5.36, 8.88], [0.16, 1.22, 9.56], [-1.71, 2.93, 10.28], [-0.0, 4.85, 10.9], [4.49, 6.86, 11.75], [-2.99, 2.45, 12.25], [1.68, 4.37, 12.9], [0.0, 0.05, 13.56], [-1.5, 1.88, 14.05], [0.0, 3.88, 14.87], [-1.68, 5.8, 15.53], [5.98, 7.72, 16.18], [1.5, 3.49, 17.0], [-2.99, 5.32, 17.5], [-1.31, 0.99, 18.15], [0.0, 2.91, 18.81], [-1.5, 4.74, 19.3], [5.98, 6.75, 20.12], [4.3, 8.67, 20.78], [-2.99, 4.34, 21.43], [7.48, 6.35, 22.25], [0.0, 1.94, 22.75], [-1.31, 3.86, 23.4], [0.0, 5.78, 24.06], [4.49, 7.61, 24.55], [-2.99, 3.37, 25.37], [1.31, 5.29, 26.03], [-0.08, 1.06, 26.63], [-1.55, 3.02, 27.5], [-0.02, 4.79, 27.97], [4.7, 6.78, 28.8], [-2.75, 2.48, 29.64], [1.43, 4.11, 29.85], [2.2, 5.92, 31.81], [5.74, 5.74, 32.59], [-0.66, 2.64, 31.08], [2.12, 6.82, 44.39], [2.13, 3.47, 43.92], [3.92, 5.37, 41.72], [-5.05, 8.25, 41.25], [2.12, 3.88, 38.88], [3.92, 6.75, 38.43], [-5.06, 8.63, 36.16], [2.18, 5.31, 35.73], [3.82, 7.48, 33.77], [4.04, 3.7, 32.92], [5.71, 6.82, 44.39], [-3.26, 9.71, 43.92], [7.51, 5.37, 41.72], [-1.46, 8.25, 41.25], [-3.26, 10.12, 38.88], [7.51, 6.75, 38.43], [-1.56, 8.65, 36.19], [5.8, 5.32, 35.63], [-1.28, 1.12, 33.65], [-0.96, 10.38, 32.68], [0.33, 0.58, 44.39], [0.33, 9.71, 43.92], [-6.85, 5.37, 41.72], [2.12, 8.25, 41.25], [0.33, 10.12, 38.88], [-6.85, 6.75, 38.43], [2.04, 8.6, 36.33], [0.35, 11.47, 35.79], [-6.96, 7.27, 33.63], [-6.1, 4.66, 31.81], [-1.47, 6.82, 44.39], [-1.46, 3.47, 43.92], [0.33, 5.37, 41.72], [0.33, 2.01, 41.25], [-1.47, 3.88, 38.88], [0.33, 6.75, 38.43], [0.37, 2.42, 36.29], [-1.45, 5.26, 35.82], [0.17, 7.32, 33.63], [0.42, 4.03, 33.24], [-5.05, 6.82, 44.39], [3.92, 9.71, 43.92], [-3.26, 5.37, 41.72], [5.71, 8.25, 41.25], [-5.06, 3.88, 38.88], [-3.26, 6.75, 38.43], [-3.18, 2.45, 36.22], [-5.08, 5.12, 35.59], [-3.29, 7.01, 33.58], [-3.02, 3.7, 32.76]], "largest_force_eV_per_A": 0.041}, "notes_on_the_results": {"warnings": ["The Fermi level has reached r²SCAN's own conduction band, whose carriers hold it back, so the barriers are less sure. The edges are read just behind the relaxed atoms.", "The joined cell has rearranged, moving an atom of Se in AgGaSe₂ by 3.2 Å and an atom of Er in Er by 1.7 Å, and another search could end elsewhere.", "The crystals have begun to react or mix, and the values include that. These atoms have lost at least half of their shortest bonds to their own crystal, and are bonded to the other: 2 Ag of AgGaSe₂ (from Se to Er) and 1 Se of AgGaSe₂ (from Ag to Er)."]}, "run_times": ["structure search with the learned potential PET-MAD and D3 (170 atoms): 466 s on 16 vCPUs (AMD EPYC).", "r²SCAN+rVV10 potentials and edges of a bulk crystal in our DFT code (8 atoms): 7 s on 16 vCPUs (Intel Xeon).", "HSE06 band edges of a bulk crystal in our DFT code (8 atoms): 15 s on 16 vCPUs (AMD EPYC).", "r²SCAN+rVV10 relaxation of a slab in our DFT code, 5 runs (50 to 170 atoms): 122 to 809 s each on 16 vCPUs (AMD EPYC, Intel Xeon).", "r²SCAN+rVV10 single point of a slab in our DFT code, 2 runs (170 atoms): 521 to 726 s each on 60 vCPUs (Intel Xeon).", "r²SCAN+rVV10 single point of a slab in our DFT code, 3 runs (50 to 120 atoms): 119 to 350 s each on 16 vCPUs (AMD EPYC)."]}